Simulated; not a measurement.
{"series": "The slip by 1/6[1 1 -2] on (1 1 1), in the glide set in zinc-blende ZnTe, by free carriers", "what_changes": "the free carriers", "about": "These values are gathered from the members' own records, and the series may have further members that aren't given here. A pair of members is compared in the methods that have both. The methods disagree on it if two put it in opposite orders, each by more than any stated margin, and it's otherwise too close to tell if one is within that margin. Signs are counted likewise. A percentage is null where the mean size is within the margin. Agreement between methods doesn't show that they're right.", "quantities": [{"quantity": "the highest energy on the straight path, in mJ/m²", "methods_and_checks": [{"for": ["10×10²⁰ free electrons per cm³", "2×10²⁰ free electrons per cm³", "2×10²⁰ free holes per cm³", "10×10²⁰ free holes per cm³"], "about": "r²SCAN relaxed a member in the DFT code, with plane waves and PAW, and any other functional is a single point on that structure, scaled to its own volume but for HSE06 and TASK. The carriers have a uniform background of opposite charge in place of dopants, in the neutral crystal's lattice. The smearing weakens their binding, and a deep level can draw only on the carriers of this short cell. The energy of slip hasn't been checked against measurements. The effect of strain or of carriers hasn't been checked against measurements."}, {"for": ["none"], "about": "r²SCAN relaxed a member in the DFT code, with plane waves and PAW, and any other functional is a single point on that structure, scaled to its own volume but for HSE06 and TASK. The energy of slip hasn't been checked against measurements."}], "members": [{"member": "10×10²⁰ free electrons per cm³", "r2SCAN": 597.0, "HSE06": 593.0, "PBEsol": 646.0, "LDA": 701.0}, {"member": "2×10²⁰ free electrons per cm³", "r2SCAN": 614.0, "HSE06": 609.0, "PBEsol": 660.0, "LDA": 718.0}, {"member": "none", "r2SCAN": 616.0, "HSE06": 612.0, "PBEsol": 661.0, "LDA": 720.0}, {"member": "2×10²⁰ free holes per cm³", "r2SCAN": 577.0, "HSE06": 568.0, "PBEsol": 621.0, "LDA": 680.0}, {"member": "10×10²⁰ free holes per cm³", "r2SCAN": 511.0, "HSE06": 485.0, "PBEsol": 555.0, "LDA": 615.0}], "agreement": {"margin": 5.0, "all methods": {"on_each_member's_sign": {"agree": 5, "disagree": 0}, "on_each_pair's_order": {"agree": 9, "disagree": 0, "too_close_to_tell": 1}}, "HSE06 against r2SCAN": {"on_each_member's_sign": {"agree": 5, "disagree": 0}, "on_each_pair's_order": {"agree": 9, "disagree": 0, "too_close_to_tell": 1}, "mean_difference": -9.6, "mean_absolute_difference_as_percent_of_the_mean_size": 1.6, "mean_absolute_difference_in_changes_between_members_as_percent_of_their_mean_size": 19.8}, "PBEsol against r2SCAN": {"on_each_member's_sign": {"agree": 5, "disagree": 0}, "on_each_pair's_order": {"agree": 9, "disagree": 0, "too_close_to_tell": 1}, "mean_difference": 45.6, "mean_absolute_difference_as_percent_of_the_mean_size": 7.8, "mean_absolute_difference_in_changes_between_members_as_percent_of_their_mean_size": 4.9}, "LDA against r2SCAN": {"on_each_member's_sign": {"agree": 5, "disagree": 0}, "on_each_pair's_order": {"agree": 9, "disagree": 0, "too_close_to_tell": 1}, "mean_difference": 104.0, "mean_absolute_difference_as_percent_of_the_mean_size": 17.8, "mean_absolute_difference_in_changes_between_members_as_percent_of_their_mean_size": 0.8}}}]}